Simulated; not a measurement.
{"film": "amorphous InGaZnO₄ (cooled at 270 K/ps)", "defect": "one added Cl", "method": "Plane-wave PAW DFT in our DFT code, at the one k-point (¼, ¼, ¼) and at the film's own fixed lattice. r²SCAN found the structures, with the middle of a smooth cutoff at 330 eV in the searches and then at 540 eV. HSE06, DD-PBE0 and HISS are single points at those structures, at 510 eV. DD-PBE0 has 1/ε∞ = 0.279 of exact exchange, by the film's calculated ε∞, and HISS is a double range-separated hybrid. An even number of electrons was relaxed without spin, and then tested for a lower magnetic state in r²SCAN, but not in the hybrids. \"HSE06, relaxed\" is no single point, but has each structure converged again in HSE06. At each charge DFT relaxed starting structures about the site. Where a first round of those gave a form of the wanted sort, with an even number of electrons, a learned potential proposed more. The lowest form of that sort was taken, which needn't be the lowest in the cell. Where hops were searched, it then settled, step by step, into any lower minimum that it reaches with its charge kept, either over less than 0.2 eV or, if that minimum is no hop away, by a way no higher than its lowest hop. The film wasn't annealed about it. Only the ion Cl⁻ was searched, between the film's atoms or in the place of an O that it pushes out. The first starts lay within about 3.5 Å of the chosen O, and were followed wherever they relaxed to. A hop moves the defect by over 1.5 Å, or changes which anions are bonded to each other. It keeps its charge all the way, and in r²SCAN has a barrier back of at least 0.15 eV. Ways on which the charge leaves for a band weren't aimed at, and don't count. A move of under 2.5 Å counts only if the ion both loses a metal and gains one. Changing places with an O was hardly searched. A hop may only cross the void that it's in, and leaving that can take several times as much, so the lowest doesn't show how mobile it is. A hop's barrier is r²SCAN's highest saddle over the start, with no zero-point energy or correction for images. Where it has several, those within 0.1 eV of that one were tested too, and some lower ones, as where its prefactor is large. Its rate adds the waiting time over any of them that lengthens the wait by a quarter or more in some method. An untested one may still be the slowest. A rate is along that one way, and counts no time in any minimum but the start. A hop's end may fall further. A single hop may be undone, so these aren't the activation energies of diffusion. Rates are from harmonic transition-state theory with quantum modes and no thermal expansion, times Skodje and Truhlar's tunnelling factor for a parabolic barrier. A prefactor is one saddle's rate divided by exp(−barrier/kT), so it includes the zero-point energy, which the barrier leaves out. Every method's rate has r²SCAN's prefactor, in which any other mode within 15 cm⁻¹ of zero counts as 15. A hop is a site's lowest of its sort in r²SCAN, even where the defect would sooner ionise. A site has no value where none of that sort was converged, and may have none where its search suggests a lower one, so those that have one needn't be typical. Nor has it one in a method in which the hop is shallow, with a filled level at its start or a counted saddle over the conduction edge or within 0.3 eV of it. Of a site's hops that end with the same sort of bonds among anions, only the lowest counts, and none does where a lower way was left unjoined. Two sites that lead to one form and hop count once. Each quantity is over the sites that have it in all the methods shown, if there are at least four, and a method that lacks over a fifth of its sites isn't shown. Any groups are by the metals about the defect's anion at the start.", "film's_making": "The film is modelled by 8 cubic, periodic and stoichiometric cells of 168 atoms, with no surface and no hydrogen of their own. A learned potential cooled each from a melt, at 270 K/ps from 1,900 to 700 K, at no pressure. r²SCAN relaxed the cells to zero pressure, though a cube keeps a shear stress of about 1 GPa, and aged them: it put a vacancy (neutral, and +2) or a proton at each O, or a hydride beside each metal atom, relaxed, undid that and relaxed again, and kept any form that was over 0.04 eV lower with no O–O or metal–metal bond. A wider search can still find lower ones. A sputtered or ALD film isn't made so, and its structure may differ.", "known_errors": {"hops": "At 14 sites of seven such defects in two compositions, r²SCAN's search was repeated with about twice the starts and paths. Two, of F and Cl in an O's place, found lower starts and hadn't ended. Of the others' 14 lowest barriers, eight stayed within 0.05 eV, and six fell, by 3 to 23%, so a lower hop is often missed. Converged again in cells four times as large, in r²SCAN at the lower cutoff, 13 barriers moved by 0.06 eV (root mean square; 4% of their mean), and one of them by about 20%. Another, which moves 26 atoms, didn't converge there. At the same structures, 94 r²SCAN barriers, none of them O₂'s, differed in VASP by 0.05 eV (root mean square; 4% of their mean), and the oxide ion's by 9%. Against the RPA at the same structures, 131 barriers of F, Cl, N₂ and the oxide ion differed by 8% in r²SCAN, 4% in HSE06, 5% in DD-PBE0 and 14% in HISS (root mean squares, over their mean of 1.3 eV). These defects' prefactors weren't tested, and nor was the harmonic approximation."}, "lab_check": {"hops": "We know of no measured barrier or rate that is surely this defect's, so these values are unchecked."}, "density_g/cm³": 5.75, "sites": "8 in 8 cells, each an O that was chosen at random, apart from its cell's others", "of_which_are_in_a_lower_form_of_their_cell,_to_which_the_defect_led,_and_needn't_be_typical": 3, "sites_at_which_a_hop_was_found,_by_charge": {"−1": 8}, "the barrier of the lowest hop found at charge −1 (Cl moves to another place), in eV": {"sites": 7, "mean": {"r²SCAN": 0.91, "HSE06": 0.96, "DD-PBE0": 0.98, "HISS": 1.06, "HSE06, relaxed": 0.97}, "standard_deviation": {"r²SCAN": 0.47, "HSE06": 0.51, "DD-PBE0": 0.52, "HISS": 0.58, "HSE06, relaxed": 0.51}, "least": {"r²SCAN": 0.24, "HSE06": 0.29, "DD-PBE0": 0.29, "HISS": 0.27, "HSE06, relaxed": 0.27}, "most": {"r²SCAN": 1.5, "HSE06": 1.66, "DD-PBE0": 1.69, "HISS": 1.87, "HSE06, relaxed": 1.66}}, "log10 of the rate per second of the lowest hop found at charge −1 (Cl moves to another place), at 100 °C": {"sites": 7, "mean": {"r²SCAN": 0.3, "HSE06": -0.4, "DD-PBE0": -0.6, "HISS": -1.7, "HSE06, relaxed": -0.5}, "standard_deviation": {"r²SCAN": 6.0, "HSE06": 6.5, "DD-PBE0": 6.7, "HISS": 7.4, "HSE06, relaxed": 6.5}}, "log10 of the rate per second of the lowest hop found at charge −1 (Cl moves to another place), at 250 °C": {"sites": 7, "mean": {"r²SCAN": 3.8, "HSE06": 3.3, "DD-PBE0": 3.1, "HISS": 2.3, "HSE06, relaxed": 3.3}, "standard_deviation": {"r²SCAN": 4.2, "HSE06": 4.5, "DD-PBE0": 4.7, "HISS": 5.2, "HSE06, relaxed": 4.6}}, "log10 of the rate per second of the lowest hop found at charge −1 (Cl moves to another place), at 400 °C": {"sites": 7, "mean": {"r²SCAN": 5.8, "HSE06": 5.3, "DD-PBE0": 5.2, "HISS": 4.6, "HSE06, relaxed": 5.3}, "standard_deviation": {"r²SCAN": 3.2, "HSE06": 3.5, "DD-PBE0": 3.5, "HISS": 4.0, "HSE06, relaxed": 3.5}}}